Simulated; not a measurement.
{"material": "P6₃/mmc YCuO₂(10-10) on F-43m AlP(110)", "family": "junctions of semiconductors and insulators", "design": {"substrate": "AlP", "film": "YCuO2", "fit": 1}, "method": "One abrupt interface between two stoichiometric slabs in vacuum, at 0 K, with the film strained to the substrate. Indices are on the axes of each space group's standard setting. Each crystal was relaxed beforehand in r²SCAN+rVV10 in VASP. The learned potential PET-MAD ranked its faces and endings, and with D3 chose the arrangement, and but for magnetic metals and some other magnets set the film's thinning and inner displacements and each slab's far face, which DFT holds as they are. r²SCAN+rVV10 in our DFT code (PAW, 480 eV, dipole correction) relaxed up to 6 Å on each side of the interface, and the same atoms of each slab alone, for up to three pairs of endings. The values are those of the pair with the highest work of separation less the cost of its two cuts, which is the potential's less what the bare slabs gain in DFT. Band edges are those of the unstrained bulk crystals in HSE06, plus any spin–orbit shift from r²SCAN in VASP, lined up by the atoms' potentials in each slab's middle, and followed to the interface along any field there.", "check_against_measurements": {"summary": "The valence offsets were compared with published measurements on 103 pairs, whatever face was measured, and the conduction offsets on 40, many of them derived from measured gaps. They were 0.91 and 0.93 eV off (root mean square). Half of the valence offsets were within 0.38 eV, but 19 missed by over 1 eV, and the worst by 3.9 eV. Sorted afterwards, those with a face that is said to be made neutral by a partly filled plane, or with a warning of a field, did no better than predicting no change, and those with a gap of over 6 eV were about 1.2 eV off. The work and the dipole are unchecked. About a fifth of the library was added after this comparison: most of its magnets, ordered alloys and semimetals, every crystal of over 24 atoms, and those with Pr, Nd or a noble gas.", "properties": {"valence offset": {"bar": "missed, with a mean error in a change of 0.92 eV, against a bar of 0.35 and 1.76 for predicting no change", "least_change_taken_as_resolved": "0.95 eV"}, "conduction offset": {"bar": "missed, with a mean error in a change of 0.70 eV, against a bar of 0.35 and 1.42 for predicting no change", "least_change_taken_as_resolved": "0.95 eV"}}}, "known_limit": "Our DFT code often warns that a k-mesh, which is shifted off Γ, lacks the crystal's symmetry. For 107 bulk crystals with that warning, the HSE06 gaps were within 0.1 eV of VASP's. Its effect on the slabs is untested.", "warnings": ["Nothing tests how far the two crystals would react in time, or whether this interface could be grown. Other faces, endings or oxygen contents can give very different values."], "substrate": {"formula": "AlP", "space_group": "F-43m", "lattice_lengths_A": [5.464, 5.464, 5.464], "face": "(110)", "cells_in_the_ending": 1, "outer_planes_before_relaxing": "AlP, AlP at 1.9 Å", "on_the_relaxed_bare_face": "each element's outermost atom lies at a depth of 0.0 Å for P and 0.6 Å for Al", "hse06_gap_eV": 2.27, "r2scan_rvv10_gap_without_spin_orbit_coupling_eV": 1.86, "spin_orbit_coupling_included": false, "bare_ionisation_energy_eV": 6.28, "bare_electron_affinity_eV": 4.02}, "film": {"formula": "YCuO2", "space_group": "P6_3/mmc", "lattice_lengths_A": [3.519, 3.519, 11.347], "face": "(10-10)", "cells_in_the_ending": 1, "outer_planes_before_relaxing": "CuO₂, Y₂ at 1.0 Å, CuO₂ at 2.0 Å", "on_the_relaxed_bare_face": "each element's outermost atom lies at a depth of 0.0 Å for O, 0.0 Å for Cu and 0.8 Å for Y", "note": "The lattice lengths are the unstrained crystal's, and the bare levels the strained film's.", "hse06_gap_eV": 3.93, "r2scan_rvv10_gap_without_spin_orbit_coupling_eV": 2.94, "spin_orbit_coupling_included": true, "bare_ionisation_energy_eV": 5.48, "bare_electron_affinity_eV": 1.55}, "fit": "3 cells of YCuO₂(10-10) on 6 of AlP(110), with [1-210] along [001], in 126.6 Å² and 264 atoms; the film is strained by +3.5% and +2.1% in the plane and −2.3% along its normal", "values": {"valence_offset_eV": -0.63, "conduction_offset_eV": 1.03, "work_of_separation_J_per_m2": 1.17, "shortest_distance_across_A": 1.79, "interface_dipole_eV": -1.43, "alignment": "straddling (type I), with the lower conduction edge in AlP and the higher valence edge in AlP"}, "standard_errors": {}, "definitions": {"valence_offset_eV": "The film's valence edge less the substrate's.", "conduction_offset_eV": "The film's conduction edge less the substrate's.", "work_of_separation_J_per_m2": "The energy to part the interface into two relaxed slabs, with the film still strained.", "shortest_distance_across_A": "The shortest distance between an atom of the substrate and one of the film.", "interface_dipole_eV": "How far joining raises the film's levels against the substrate's, from where a common vacuum level puts them."}, "search": ["the learned potential PET-MAD, with D3's dispersion, relaxed 32 placings, and has a work of separation of 1.26 J/m² for this one", "AlP ends, before relaxing and in one cell of its face, in AlP, AlP at 1.9 Å", "YCuO₂ ends, before relaxing and in one cell of its face, in CuO₂, Y₂ at 1.0 Å, CuO₂ at 2.0 Å"], "other_endings": [], "bonding": "shortest distance across 1.79 Å (O–Al, the film's atom first); contacts within 1.17 times their covalent radii and 0.7 Å of both atoms' shortest: O–Al 3.2 per nm² at 1.79–1.82 Å, Cu–P 1.6 per nm² at 2.23–2.54 Å, Y–P 3.2 per nm² at 2.89–2.91 Å", "structure": {"cell_A": [[0.0, 10.927, 0.0], [-11.59, 0.0, 0.0], [0.0, 0.0, 50.4]], "symbols": "Al P Al P Al P Al P Al P Al P Al P Al P Al P Al P Al P Al P Al P Al P Al P Al P Al P Al P Al P Al P Al P Al P Al P Al P Al P Al P Al P Al P Al P Al P Al P Al P Al P Al P Al P Al P Al P Al P Al P Al P Al P Al P Al P Al P Al P Al P Al P Al P Al P Al P Al P Al P Al P Al P Al P Al P Al P Al P Al P Al P Cu O O Y Y Cu O O Cu O O Y Y Cu O O Cu O O Y Y Cu O O Cu O O Y Y Cu O O Cu O O Y Y Cu O O Cu O O Y Y Cu O O Cu O O Y Y Cu O O Cu O O Y Y Cu O O Cu O O Y Y Cu O O Cu O O Y Y Cu O O Cu O O Y Y Cu O O Cu O O Y Y Cu O O Cu O O Y Y Cu O O Cu O O Y Y Cu O O Cu O O Y Y Cu O O Cu O O Y Y Cu O O Cu O O Y Y Cu O O Cu O O Y Y Cu O O", "substrate_atoms": 120, "positions_from_the_learned_potential_A": [[-5.8, 2.33, 7.86], [-7.73, 1.22, 7.25], [-7.73, 0.0, 9.27], [-5.8, 4.1, 9.36], [-5.79, 2.72, 11.3], [-7.73, 1.34, 11.26], [-7.73, 0.0, 13.21], [-5.8, 4.1, 13.21], [-5.8, 2.73, 15.14], [-7.73, 1.37, 15.14], [-7.73, 0.0, 17.07], [-5.8, 4.1, 17.07], [-5.8, 2.73, 19.0], [-7.73, 1.37, 19.0], [-7.73, 10.86, 20.89], [-5.8, 4.16, 20.89], [-5.8, 2.68, 22.69], [-7.75, 1.38, 22.71], [-7.74, 0.22, 24.72], [-5.8, 3.72, 24.73], [-5.8, 7.79, 7.86], [-7.73, 6.69, 7.25], [-7.73, 5.47, 9.27], [-5.8, 9.56, 9.36], [-5.79, 8.18, 11.3], [-7.73, 6.81, 11.26], [-7.73, 5.46, 13.21], [-5.8, 9.56, 13.21], [-5.8, 8.2, 15.14], [-7.73, 6.83, 15.14], [-7.73, 5.46, 17.07], [-5.8, 9.56, 17.07], [-5.8, 8.2, 19.0], [-7.73, 6.83, 19.0], [-7.73, 5.52, 20.97], [-5.8, 9.5, 20.97], [-5.8, 8.2, 22.98], [-7.7, 6.79, 23.03], [-7.69, 5.1, 24.74], [-5.8, 9.79, 24.71], [-1.94, 2.33, 7.86], [-3.87, 1.22, 7.25], [-3.86, 0.0, 9.27], [-1.93, 4.1, 9.36], [-1.93, 2.72, 11.3], [-3.86, 1.34, 11.26], [-3.86, 0.0, 13.21], [-1.93, 4.1, 13.21], [-1.93, 2.73, 15.14], [-3.86, 1.37, 15.14], [-3.86, 0.0, 17.07], [-1.93, 4.1, 17.07], [-1.93, 2.73, 19.0], [-3.86, 1.37, 19.0], [-3.86, 10.86, 20.88], [-1.93, 4.15, 20.91], [-1.94, 2.72, 22.77], [-3.85, 1.38, 22.71], [-3.86, 0.22, 24.72], [-1.89, 3.88, 24.8], [-1.94, 7.79, 7.86], [-3.87, 6.69, 7.25], [-3.86, 5.47, 9.27], [-1.93, 9.56, 9.36], [-1.93, 8.18, 11.3], [-3.86, 6.81, 11.26], [-3.86, 5.46, 13.21], [-1.93, 9.56, 13.21], [-1.93, 8.2, 15.14], [-3.86, 6.83, 15.14], [-3.86, 5.46, 17.07], [-1.93, 9.56, 17.07], [-1.93, 8.2, 19.0], [-3.86, 6.83, 19.0], [-3.87, 5.52, 20.97], [-1.94, 9.49, 20.98], [-2.01, 8.22, 23.01], [-3.89, 6.79, 23.03], [-3.91, 5.1, 24.74], [-1.95, 9.65, 24.92], [-9.66, 2.33, 7.86], [-0.0, 1.22, 7.25], [-0.0, 0.0, 9.27], [-9.66, 4.1, 9.36], [-9.66, 2.72, 11.3], [-11.59, 1.34, 11.26], [0.0, 0.0, 13.21], [-9.66, 4.1, 13.21], [-9.66, 2.73, 15.14], [0.0, 1.37, 15.14], [0.0, 0.0, 17.07], [-9.66, 4.1, 17.07], [-9.66, 2.73, 19.0], [0.0, 1.37, 19.0], [-0.0, 10.86, 20.87], [-9.67, 4.15, 20.91], [-9.65, 2.72, 22.77], [-0.0, 1.4, 22.72], [-0.0, 10.67, 24.29], [-9.71, 3.88, 24.8], [-9.66, 7.79, 7.86], [-0.0, 6.69, 7.25], [-0.0, 5.47, 9.27], [-9.66, 9.56, 9.36], [-9.66, 8.18, 11.3], [-11.59, 6.81, 11.26], [0.0, 5.46, 13.21], [-9.66, 9.56, 13.21], [-9.66, 8.2, 15.14], [0.0, 6.83, 15.14], [0.0, 5.46, 17.07], [-9.66, 9.56, 17.07], [-9.66, 8.2, 19.0], [0.0, 6.83, 19.0], [-0.0, 5.52, 20.93], [-9.66, 9.49, 20.98], [-9.59, 8.22, 23.01], [-0.0, 6.91, 22.92], [-0.0, 5.06, 24.29], [-9.65, 9.65, 24.92], [-0.01, 10.54, 43.1], [-1.82, 10.54, 43.15], [-9.79, 10.53, 43.15], [-2.71, 1.44, 42.34], [-8.9, 1.43, 42.34], [-5.81, 3.25, 41.31], [-3.98, 3.26, 41.41], [-7.64, 3.24, 41.41], [-0.01, 1.43, 40.36], [-1.86, 1.44, 40.33], [-9.76, 1.42, 40.33], [-2.96, 10.55, 39.39], [-8.66, 10.53, 39.39], [-5.81, 1.43, 38.41], [-3.97, 1.45, 38.42], [-7.65, 1.42, 38.42], [-0.01, 10.54, 37.39], [-1.85, 10.53, 37.38], [-9.77, 10.55, 37.38], [-2.91, 1.44, 36.41], [-8.7, 1.43, 36.41], [-5.81, 3.25, 35.43], [-3.97, 3.27, 35.44], [-7.65, 3.24, 35.44], [-0.01, 1.43, 34.41], [-1.85, 1.42, 34.41], [-9.77, 1.45, 34.41], [-2.91, 10.54, 33.43], [-8.7, 10.54, 33.44], [-5.81, 1.43, 32.46], [-3.97, 1.45, 32.47], [-7.65, 1.42, 32.47], [-0.01, 10.54, 31.41], [-1.86, 10.55, 31.41], [-9.76, 10.55, 31.41], [-2.9, 1.45, 30.46], [-8.71, 1.44, 30.46], [-5.8, 3.26, 29.33], [-3.97, 3.25, 29.36], [-7.64, 3.24, 29.36], [-0.01, 1.54, 28.47], [-1.86, 1.51, 28.38], [-9.75, 1.51, 28.38], [-2.87, 10.47, 27.56], [-8.73, 10.46, 27.56], [-5.8, 1.97, 26.12], [-3.87, 1.16, 26.27], [-7.72, 1.16, 26.27], [-0.01, 3.26, 43.1], [-1.82, 3.26, 43.15], [-9.79, 3.25, 43.15], [-2.71, 5.08, 42.34], [-8.9, 5.07, 42.34], [-5.81, 6.9, 41.31], [-3.98, 6.91, 41.41], [-7.64, 6.89, 41.41], [-0.01, 5.08, 40.36], [-1.86, 5.08, 40.33], [-9.76, 5.07, 40.33], [-2.96, 3.26, 39.39], [-8.66, 3.25, 39.39], [-5.81, 5.08, 38.41], [-3.97, 5.09, 38.42], [-7.65, 5.06, 38.42], [-0.01, 3.26, 37.39], [-1.85, 3.24, 37.38], [-9.77, 3.27, 37.38], [-2.91, 5.08, 36.41], [-8.7, 5.07, 36.41], [-5.81, 6.9, 35.43], [-3.97, 6.91, 35.44], [-7.65, 6.88, 35.44], [-0.01, 5.08, 34.41], [-1.85, 5.06, 34.41], [-9.77, 5.09, 34.41], [-2.91, 3.26, 33.43], [-8.7, 3.25, 33.44], [-5.81, 5.08, 32.46], [-3.97, 5.09, 32.47], [-7.65, 5.06, 32.47], [-0.01, 3.25, 31.39], [-1.86, 3.26, 31.4], [-9.76, 3.25, 31.4], [-2.89, 5.07, 30.44], [-8.72, 5.06, 30.44], [-5.8, 6.85, 29.37], [-3.94, 6.86, 29.46], [-7.67, 6.85, 29.47], [-0.01, 4.94, 28.45], [-1.85, 4.98, 28.38], [-9.76, 4.97, 28.38], [-2.95, 3.21, 27.4], [-8.65, 3.21, 27.4], [-5.8, 5.46, 26.86], [-3.95, 5.41, 26.51], [-7.65, 5.41, 26.52], [-0.01, 6.9, 43.1], [-1.82, 6.9, 43.15], [-9.79, 6.89, 43.15], [-2.71, 8.72, 42.34], [-8.9, 8.71, 42.34], [-5.81, 10.54, 41.31], [-3.98, 10.55, 41.41], [-7.64, 10.53, 41.41], [-0.01, 8.72, 40.36], [-1.86, 8.73, 40.33], [-9.76, 8.71, 40.33], [-2.96, 6.91, 39.39], [-8.66, 6.89, 39.39], [-5.81, 8.72, 38.41], [-3.97, 8.74, 38.42], [-7.65, 8.7, 38.42], [-0.01, 6.9, 37.39], [-1.85, 6.89, 37.38], [-9.77, 6.91, 37.38], [-2.91, 8.72, 36.41], [-8.7, 8.72, 36.41], [-5.81, 10.54, 35.43], [-3.97, 10.56, 35.44], [-7.65, 10.52, 35.44], [-0.01, 8.72, 34.41], [-1.85, 8.71, 34.41], [-9.77, 8.73, 34.41], [-2.91, 6.9, 33.43], [-8.7, 6.9, 33.44], [-5.81, 8.72, 32.46], [-3.97, 8.74, 32.47], [-7.65, 8.7, 32.47], [-0.01, 6.91, 31.41], [-1.86, 6.89, 31.4], [-9.76, 6.88, 31.4], [-2.96, 8.73, 30.5], [-8.66, 8.72, 30.5], [-5.8, 10.57, 29.52], [-3.96, 10.59, 29.5], [-7.65, 10.59, 29.5], [-0.01, 8.74, 28.73], [-1.8, 8.75, 28.58], [-9.8, 8.74, 28.58], [-2.83, 7.01, 27.56], [-8.76, 7.01, 27.55], [-5.8, 8.77, 26.81], [-4.02, 8.7, 27.07], [-7.57, 8.69, 27.08]], "relaxed_positions_A": [[-5.8, 2.33, 7.86], [-7.73, 1.22, 7.25], [-7.73, 0.0, 9.27], [-5.8, 4.1, 9.36], [-5.79, 2.72, 11.3], [-7.73, 1.34, 11.26], [-7.73, 0.0, 13.21], [-5.8, 4.1, 13.21], [-5.8, 2.73, 15.14], [-7.73, 1.37, 15.14], [-7.73, 0.0, 17.07], [-5.8, 4.1, 17.07], [-5.8, 2.73, 19.0], [-7.73, 1.37, 19.0], [-7.73, 10.87, 20.9], [-5.8, 4.16, 20.9], [-5.8, 2.66, 22.7], [-7.76, 1.38, 22.74], [-7.67, 0.19, 24.75], [-5.8, 3.74, 24.74], [-5.8, 7.79, 7.86], [-7.73, 6.69, 7.25], [-7.73, 5.47, 9.27], [-5.8, 9.56, 9.36], [-5.79, 8.18, 11.3], [-7.73, 6.81, 11.26], [-7.73, 5.46, 13.21], [-5.8, 9.56, 13.21], [-5.8, 8.2, 15.14], [-7.73, 6.83, 15.14], [-7.73, 5.46, 17.07], [-5.8, 9.56, 17.07], [-5.8, 8.2, 19.0], [-7.73, 6.83, 19.0], [-7.72, 5.52, 20.99], [-5.8, 9.5, 20.95], [-5.8, 8.29, 23.02], [-7.69, 6.8, 23.04], [-7.68, 5.13, 24.77], [-5.8, 9.73, 24.83], [-1.94, 2.33, 7.86], [-3.87, 1.22, 7.25], [-3.86, 0.0, 9.27], [-1.93, 4.1, 9.36], [-1.93, 2.72, 11.3], [-3.86, 1.34, 11.26], [-3.86, 0.0, 13.21], [-1.93, 4.1, 13.21], [-1.93, 2.73, 15.14], [-3.86, 1.37, 15.14], [-3.86, 0.0, 17.07], [-1.93, 4.1, 17.07], [-1.93, 2.73, 19.0], [-3.86, 1.37, 19.0], [-3.86, 10.87, 20.9], [-1.93, 4.15, 20.92], [-1.94, 2.73, 22.79], [-3.83, 1.38, 22.74], [-3.93, 0.19, 24.75], [-1.89, 3.9, 24.83], [-1.94, 7.79, 7.86], [-3.87, 6.69, 7.25], [-3.86, 5.47, 9.27], [-1.93, 9.56, 9.36], [-1.93, 8.18, 11.3], [-3.86, 6.81, 11.26], [-3.86, 5.46, 13.21], [-1.93, 9.56, 13.21], [-1.93, 8.2, 15.14], [-3.86, 6.83, 15.14], [-3.86, 5.46, 17.07], [-1.93, 9.56, 17.07], [-1.93, 8.2, 19.0], [-3.86, 6.83, 19.0], [-3.87, 5.52, 20.99], [-1.94, 9.49, 20.98], [-2.01, 8.22, 23.01], [-3.91, 6.8, 23.04], [-3.91, 5.13, 24.77], [-1.97, 9.62, 24.94], [-9.66, 2.33, 7.86], [-0.0, 1.22, 7.25], [-0.0, 0.0, 9.27], [-9.66, 4.1, 9.36], [-9.66, 2.72, 11.3], [-11.59, 1.34, 11.26], [0.0, 0.0, 13.21], [-9.66, 4.1, 13.21], [-9.66, 2.73, 15.14], [0.0, 1.37, 15.14], [0.0, 0.0, 17.07], [-9.66, 4.1, 17.07], [-9.66, 2.73, 19.0], [0.0, 1.37, 19.0], [-0.0, 10.86, 20.89], [-9.66, 4.15, 20.92], [-9.65, 2.73, 22.79], [-0.0, 1.39, 22.76], [-0.0, 10.65, 24.36], [-9.71, 3.9, 24.83], [-9.66, 7.79, 7.86], [-0.0, 6.69, 7.25], [-0.0, 5.47, 9.27], [-9.66, 9.56, 9.36], [-9.66, 8.18, 11.3], [-11.59, 6.81, 11.26], [0.0, 5.46, 13.21], [-9.66, 9.56, 13.21], [-9.66, 8.2, 15.14], [0.0, 6.83, 15.14], [0.0, 5.46, 17.07], [-9.66, 9.56, 17.07], [-9.66, 8.2, 19.0], [0.0, 6.83, 19.0], [-0.0, 5.52, 20.94], [-9.66, 9.49, 20.98], [-9.58, 8.22, 23.01], [-0.0, 6.91, 22.93], [-0.0, 5.09, 24.35], [-9.63, 9.62, 24.94], [-0.0, 10.51, 43.11], [-1.81, 10.51, 43.16], [-9.79, 10.5, 43.17], [-2.7, 1.41, 42.36], [-8.89, 1.4, 42.36], [-5.8, 3.22, 41.32], [-3.97, 3.23, 41.43], [-7.63, 3.21, 41.43], [-0.0, 1.4, 40.37], [-1.85, 1.41, 40.35], [-9.75, 1.4, 40.35], [-2.95, 10.52, 39.41], [-8.65, 10.5, 39.41], [-5.8, 1.4, 38.43], [-3.96, 1.42, 38.44], [-7.64, 1.39, 38.44], [-0.0, 10.51, 37.4], [-1.84, 10.5, 37.4], [-9.76, 10.52, 37.4], [-2.9, 1.41, 36.43], [-8.7, 1.4, 36.43], [-5.8, 3.23, 35.45], [-3.96, 3.24, 35.46], [-7.64, 3.21, 35.46], [-0.0, 1.41, 34.43], [-1.84, 1.39, 34.42], [-9.76, 1.42, 34.42], [-2.9, 10.51, 33.45], [-8.7, 10.51, 33.45], [-5.8, 1.4, 32.47], [-3.96, 1.42, 32.48], [-7.64, 1.39, 32.48], [-0.01, 10.49, 31.44], [-1.84, 10.52, 31.44], [-9.76, 10.51, 31.45], [-2.86, 1.42, 30.47], [-8.74, 1.41, 30.47], [-5.8, 3.21, 29.37], [-3.97, 3.21, 29.4], [-7.63, 3.2, 29.4], [-0.0, 1.52, 28.45], [-1.85, 1.5, 28.4], [-9.75, 1.49, 28.4], [-2.9, 10.44, 27.58], [-8.69, 10.43, 27.58], [-5.8, 1.99, 26.12], [-3.89, 1.16, 26.3], [-7.71, 1.15, 26.3], [-0.0, 3.23, 43.11], [-1.81, 3.23, 43.16], [-9.79, 3.22, 43.17], [-2.7, 5.05, 42.36], [-8.89, 5.04, 42.36], [-5.8, 6.87, 41.32], [-3.97, 6.88, 41.43], [-7.63, 6.86, 41.43], [-0.0, 5.05, 40.37], [-1.85, 5.05, 40.35], [-9.75, 5.04, 40.35], [-2.95, 3.23, 39.41], [-8.65, 3.22, 39.41], [-5.8, 5.05, 38.43], [-3.96, 5.06, 38.44], [-7.64, 5.03, 38.44], [-0.0, 3.23, 37.4], [-1.84, 3.21, 37.4], [-9.76, 3.24, 37.4], [-2.9, 5.05, 36.43], [-8.7, 5.04, 36.43], [-5.8, 6.87, 35.45], [-3.96, 6.89, 35.46], [-7.64, 6.85, 35.46], [-0.0, 5.05, 34.43], [-1.84, 5.04, 34.42], [-9.76, 5.06, 34.42], [-2.9, 3.23, 33.45], [-8.7, 3.22, 33.45], [-5.8, 5.05, 32.47], [-3.96, 5.06, 32.48], [-7.64, 5.03, 32.48], [-0.0, 3.23, 31.43], [-1.84, 3.23, 31.44], [-9.76, 3.22, 31.44], [-2.88, 5.04, 30.44], [-8.72, 5.03, 30.44], [-5.8, 6.86, 29.31], [-3.92, 6.81, 29.51], [-7.68, 6.8, 29.51], [-0.0, 4.89, 28.46], [-1.84, 4.92, 28.42], [-9.76, 4.91, 28.42], [-3.01, 3.17, 27.39], [-8.59, 3.16, 27.39], [-5.8, 5.73, 26.9], [-3.95, 5.44, 26.53], [-7.64, 5.43, 26.53], [-0.0, 6.87, 43.11], [-1.81, 6.87, 43.16], [-9.79, 6.86, 43.17], [-2.7, 8.69, 42.36], [-8.89, 8.68, 42.36], [-5.8, 10.51, 41.32], [-3.97, 10.52, 41.43], [-7.63, 10.5, 41.43], [-0.0, 8.69, 40.37], [-1.85, 8.7, 40.35], [-9.75, 8.68, 40.35], [-2.95, 6.88, 39.41], [-8.65, 6.86, 39.41], [-5.8, 8.69, 38.43], [-3.96, 8.71, 38.44], [-7.64, 8.67, 38.44], [-0.0, 6.87, 37.4], [-1.84, 6.86, 37.4], [-9.76, 6.88, 37.4], [-2.9, 8.69, 36.43], [-8.7, 8.69, 36.43], [-5.8, 10.51, 35.45], [-3.96, 10.53, 35.46], [-7.64, 10.49, 35.46], [-0.0, 8.69, 34.43], [-1.84, 8.68, 34.42], [-9.76, 8.7, 34.42], [-2.9, 6.87, 33.45], [-8.7, 6.87, 33.45], [-5.8, 8.69, 32.47], [-3.96, 8.71, 32.48], [-7.64, 8.67, 32.48], [-0.0, 6.88, 31.44], [-1.85, 6.87, 31.44], [-9.75, 6.86, 31.44], [-2.99, 8.69, 30.49], [-8.61, 8.68, 30.49], [-5.8, 10.54, 29.55], [-3.96, 10.59, 29.55], [-7.64, 10.58, 29.55], [-0.0, 8.75, 28.76], [-1.78, 8.75, 28.64], [-9.82, 8.74, 28.63], [-2.79, 6.98, 27.59], [-8.81, 6.97, 27.59], [-5.8, 8.54, 27.07], [-4.0, 8.65, 27.24], [-7.6, 8.64, 27.24]], "largest_force_eV_per_A": 0.067}, "notes_on_the_results": {"warnings": ["In the slab of YCuO₂, the elements' potentials have shifted from the bulk's by amounts that differ by 0.38 eV, and their mean places its edges."]}, "run_times": ["structure search with the learned potential PET-MAD and D3 (264 atoms): 759 s on 16 vCPUs (AMD EPYC).", "r²SCAN+rVV10 potentials and edges of a bulk crystal in our DFT code, 2 runs (2 to 8 atoms): 6 to 12 s each on 16 vCPUs (AMD EPYC).", "HSE06 band edges of a bulk crystal in our DFT code, 2 runs (2 to 8 atoms): 4 to 12 s each on 16 vCPUs (AMD EPYC).", "r²SCAN+rVV10 relaxation of a slab in our DFT code, 3 runs (120 to 264 atoms): 61 to 2,407 s each on 16 vCPUs (AMD EPYC, Intel Xeon).", "r²SCAN+rVV10 single point of a slab in our DFT code, 3 runs (120 to 264 atoms): 21 to 287 s each on 16 vCPUs (AMD EPYC, Intel Xeon)."]}